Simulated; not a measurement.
{"material": "P6₃mc CdS(11-20) on P-4m2 AlInP₂(100) [zincblende (110)]", "family": "junctions of semiconductors and insulators", "design": {"substrate": "AlInP2", "film": "CdS", "fit": 1}, "method": "One abrupt interface between two stoichiometric slabs in vacuum, at 0 K, with the film strained to the substrate. Indices are on the axes of each space group's standard setting. Each crystal was relaxed beforehand in r²SCAN+rVV10 in VASP. The learned potential PET-MAD ranked its faces and endings, and with D3 chose the arrangement, and but for magnetic metals and some other magnets set the film's thinning and inner displacements and each slab's far face, which DFT holds as they are. r²SCAN+rVV10 in our DFT code (PAW, 480 eV, dipole correction) relaxed up to 6 Å on each side of the interface, and the same atoms of each slab alone, for up to three pairs of endings. The values are those of the pair with the highest work of separation less the cost of its two cuts, which is the potential's less what the bare slabs gain in DFT. Band edges are those of the unstrained bulk crystals in HSE06, plus any spin–orbit shift from r²SCAN in VASP, lined up by the atoms' potentials in each slab's middle, and followed to the interface along any field there.", "check_against_measurements": {"summary": "The valence offsets were compared with published measurements on 103 pairs, whatever face was measured, and the conduction offsets on 40, many of them derived from measured gaps. They were 0.91 and 0.93 eV off (root mean square). Half of the valence offsets were within 0.38 eV, but 19 missed by over 1 eV, and the worst by 3.9 eV. Sorted afterwards, those with a face that is said to be made neutral by a partly filled plane, or with a warning of a field, did no better than predicting no change, and those with a gap of over 6 eV were about 1.2 eV off. The work and the dipole are unchecked. About a fifth of the library was added after this comparison: most of its magnets, ordered alloys and semimetals, every crystal of over 24 atoms, and those with Pr, Nd or a noble gas.", "properties": {"valence offset": {"bar": "missed, with a mean error in a change of 0.92 eV, against a bar of 0.35 and 1.76 for predicting no change", "least_change_taken_as_resolved": "0.95 eV"}, "conduction offset": {"bar": "missed, with a mean error in a change of 0.70 eV, against a bar of 0.35 and 1.42 for predicting no change", "least_change_taken_as_resolved": "0.95 eV"}}}, "warnings": ["Under this face, AlInP₂'s ordered cell has planes with unlike shares of In and Al, where a random alloy's are alike. So its bare levels and the values belong to this ordering and ending, and needn't be the alloy's.", "AlInP₂ is a small ordered cell, which stands for a crystal whose mixed atoms are usually disordered. Its gap and band edges may differ from a random one's by a few tenths of an eV.", "Nothing tests how far the two crystals would react in time, or whether this interface could be grown. Other faces, endings or oxygen contents can give very different values."], "caution": "Some of these results are doubtful; see the notes after them.", "substrate": {"formula": "AlInP2", "space_group": "P-4m2", "lattice_lengths_A": [4.0, 4.0, 5.688], "face": "(100)", "cells_in_the_ending": 1, "outer_planes_before_relaxing": "AlP, InP at 2.0 Å", "on_the_relaxed_bare_face": "each element's outermost atom lies at a depth of 0.0 Å for P, 0.7 Å for Al and 2.1 Å for In", "hse06_gap_eV": 2.19, "r2scan_rvv10_gap_without_spin_orbit_coupling_eV": 1.84, "spin_orbit_coupling_included": true, "bare_ionisation_energy_eV": 5.95, "bare_electron_affinity_eV": 3.76}, "film": {"formula": "CdS", "space_group": "P6_3mc", "lattice_lengths_A": [4.149, 4.149, 6.761], "face": "(11-20)", "cells_in_the_ending": 1, "outer_planes_before_relaxing": "Cd₂S₂, Cd₂S₂ at 2.1 Å", "on_the_relaxed_bare_face": "each element's outermost atom lies at a depth of 0.0 Å for S and 0.6 Å for Cd", "note": "The lattice lengths are the unstrained crystal's, and the bare levels the strained film's.", "hse06_gap_eV": 2.19, "r2scan_rvv10_gap_without_spin_orbit_coupling_eV": 1.59, "spin_orbit_coupling_included": true, "bare_ionisation_energy_eV": 6.58, "bare_electron_affinity_eV": 4.39}, "fit": "3 cells of CdS(11-20) on 6 of AlInP₂(100), with [1-100] along [011], in 136.5 Å² and 228 atoms; the film is strained by −3.0% and −3.5% in the plane and +4.1% along its normal", "values": {"valence_offset_eV": -0.99, "conduction_offset_eV": -0.98, "work_of_separation_J_per_m2": 0.91, "shortest_distance_across_A": 2.15, "interface_dipole_eV": -0.35, "alignment": "staggered (type II), with the lower conduction edge in CdS and the higher valence edge in AlInP₂"}, "standard_errors": {}, "definitions": {"valence_offset_eV": "The film's valence edge less the substrate's.", "conduction_offset_eV": "The film's conduction edge less the substrate's.", "work_of_separation_J_per_m2": "The energy to part the interface into two relaxed slabs, with the film still strained.", "shortest_distance_across_A": "The shortest distance between an atom of the substrate and one of the film.", "interface_dipole_eV": "How far joining raises the film's levels against the substrate's, from where a common vacuum level puts them."}, "search": ["the learned potential PET-MAD, with D3's dispersion, relaxed 32 placings of 2 pairs of endings, and has a work of separation of 0.91 J/m² for this one", "AlInP₂ ends, before relaxing and in one cell of its face, in AlP, InP at 2.0 Å", "CdS ends, before relaxing and in one cell of its face, in Cd₂S₂, Cd₂S₂ at 2.1 Å", "AlInP₂'s indices are on its ordered cell's axes, and its (100) is the (110) face of its parent zincblende"], "other_endings": ["in the same DFT with AlInP₂ ending in InP, AlP at 2.0 Å, which ranks 0.18 J/m² behind: valence offset −0.75 eV, conduction offset −0.74 eV, dipole +0.06 eV and work of separation 0.73 J/m², with a bare ionisation energy of 5.78 eV for AlInP₂ and S–P nearest across (its joined cell's furthest atom, of S, moved 1.35 Å; less sure, for a rearranged joined cell)"], "bonding": "shortest distance across 2.15 Å (S–P, the film's atom first); contacts within 1.17 times their covalent radii and 0.7 Å of both atoms' shortest: S–P 0.7 per nm² at 2.15 Å, S–Al 3.7 per nm² at 2.27–2.43 Å, Cd–P 3.7 per nm² at 2.44–2.56 Å, Cd–Al 1.5 per nm² at 2.49–2.92 Å", "structure": {"cell_A": [[4.0, 5.688, 0.0], [-15.998, 11.376, 0.0], [0.0, 0.0, 51.2]], "symbols": "In P Al P In P Al P In P Al P In P Al P In P Al P In P Al P In P Al P In P Al P In P Al P In P Al P In P Al P In P Al P In P Al P In P Al P In P Al P In P Al P In P Al P In P Al P In P Al P In P Al P In P Al P In P Al P In P Al P In P Al P In P Al P In P Al P In P Al P In P Al P In P Al P In P Al P Cd Cd S S Cd Cd S S Cd Cd S S Cd Cd S S Cd Cd S S Cd Cd S S Cd Cd S S Cd Cd S S Cd Cd S S Cd Cd S S Cd Cd S S Cd Cd S S Cd Cd S S Cd Cd S S Cd Cd S S Cd Cd S S Cd Cd S S Cd Cd S S Cd Cd S S Cd Cd S S Cd Cd S S Cd Cd S S Cd Cd S S Cd Cd S S Cd Cd S S Cd Cd S S Cd Cd S S", "substrate_atoms": 120, "positions_from_the_learned_potential_A": [[-12.0, 10.95, 7.39], [-10.0, 15.31, 6.8], [-10.0, 14.2, 8.89], [-12.0, 12.9, 8.94], [-12.0, 11.36, 10.98], [-10.0, 15.48, 10.94], [-10.0, 14.22, 12.95], [-12.0, 12.93, 12.95], [-12.0, 11.38, 14.95], [-10.0, 15.51, 14.95], [-10.0, 14.22, 16.95], [-12.0, 12.93, 16.95], [-12.0, 11.38, 18.95], [-10.0, 15.51, 18.95], [-9.98, 14.24, 20.94], [-11.97, 12.93, 20.92], [-11.98, 11.43, 22.96], [-9.97, 15.56, 22.91], [-9.94, 14.25, 24.89], [-11.98, 13.02, 24.92], [-4.01, 10.95, 7.39], [-6.0, 9.63, 6.8], [-6.0, 8.51, 8.89], [-8.0, 7.22, 8.94], [-4.0, 11.36, 10.98], [-6.0, 9.79, 10.94], [-6.0, 8.53, 12.95], [-8.0, 7.24, 12.95], [-4.0, 11.38, 14.95], [-6.0, 9.83, 14.95], [-6.0, 8.53, 16.95], [-8.0, 7.24, 16.95], [-4.0, 11.38, 18.95], [-6.0, 9.83, 18.95], [-5.96, 8.58, 20.96], [-7.96, 7.3, 20.97], [-7.87, 5.88, 23.08], [-5.9, 10.08, 22.84], [-5.92, 8.85, 24.79], [-7.83, 7.46, 25.1], [-8.01, 10.95, 7.39], [-10.0, 9.63, 6.8], [-10.0, 8.51, 8.89], [-8.0, 12.9, 8.94], [-8.0, 11.36, 10.98], [-10.0, 9.79, 10.94], [-10.0, 8.53, 12.95], [-8.0, 12.93, 12.95], [-8.0, 11.38, 14.95], [-10.0, 9.83, 14.95], [-10.0, 8.53, 16.95], [-8.0, 12.93, 16.95], [-8.0, 11.38, 18.95], [-10.0, 9.83, 18.95], [-9.95, 8.6, 20.98], [-7.96, 13.0, 20.92], [-7.94, 11.57, 22.99], [-9.91, 9.97, 22.94], [-9.82, 8.72, 24.95], [-7.84, 13.14, 24.97], [-4.01, 5.27, 7.39], [-2.0, 9.63, 6.8], [-2.0, 8.51, 8.89], [-4.0, 7.22, 8.94], [-4.0, 5.67, 10.98], [-2.0, 9.79, 10.94], [-2.0, 8.53, 12.95], [-4.0, 7.24, 12.95], [-4.0, 5.69, 14.95], [-2.0, 9.83, 14.95], [-2.0, 8.53, 16.95], [-4.0, 7.24, 16.95], [-4.0, 5.69, 18.95], [-2.0, 9.83, 18.95], [-2.04, 8.49, 20.9], [-4.02, 7.2, 21.0], [-4.03, 5.57, 22.98], [-2.07, 9.8, 22.85], [-1.97, 8.38, 24.73], [-4.08, 7.32, 24.87], [-12.0, 16.64, 7.39], [1.99, 3.94, 6.8], [-14.0, 14.2, 8.89], [-0.0, 1.53, 8.94], [-12.0, 17.05, 10.98], [2.0, 4.11, 10.94], [2.0, 2.84, 12.95], [0.0, 1.55, 12.95], [0.0, 0.0, 14.95], [2.0, 4.14, 14.95], [2.0, 2.84, 16.95], [0.0, 1.55, 16.95], [0.0, 0.0, 18.95], [2.0, 4.14, 18.95], [-14.0, 14.16, 20.93], [-0.03, 1.53, 20.95], [3.96, 5.64, 22.95], [1.99, 4.02, 22.94], [1.9, 2.74, 24.96], [-0.08, 1.41, 25.01], [-0.01, 5.27, 7.39], [-2.0, 3.94, 6.8], [-2.0, 2.82, 8.89], [-0.0, 7.22, 8.94], [0.0, 5.67, 10.98], [-2.0, 4.11, 10.94], [-2.0, 2.84, 12.95], [0.0, 7.24, 12.95], [0.0, 5.69, 14.95], [-2.0, 4.14, 14.95], [-2.0, 2.84, 16.95], [0.0, 7.24, 16.95], [0.0, 5.69, 18.95], [-2.0, 4.14, 18.95], [-2.08, 2.76, 20.94], [-0.07, 7.15, 20.96], [-0.11, 5.36, 22.78], [-2.14, 3.9, 23.03], [-2.24, 2.39, 24.97], [-0.22, 6.8, 24.75], [-12.38, 15.66, 43.78], [0.09, 4.95, 43.78], [0.51, 7.28, 44.4], [1.56, 3.11, 44.39], [-14.45, 13.32, 42.18], [-2.41, 2.0, 42.17], [-1.62, 4.4, 42.04], [-0.44, 0.39, 42.05], [-12.42, 16.15, 39.89], [-0.38, 4.82, 39.89], [0.38, 7.22, 39.97], [1.58, 3.24, 39.97], [-14.42, 13.35, 37.78], [-2.44, 1.96, 37.78], [-1.66, 4.35, 37.78], [-0.41, 0.44, 37.78], [-12.42, 16.19, 35.62], [-0.44, 4.8, 35.62], [0.34, 7.19, 35.62], [1.59, 3.28, 35.62], [-14.42, 13.35, 33.46], [-2.44, 1.96, 33.46], [-1.66, 4.35, 33.46], [-0.41, 0.44, 33.46], [-12.35, 16.28, 31.29], [-0.22, 5.08, 31.51], [0.57, 7.49, 31.19], [1.65, 3.38, 31.32], [-14.15, 13.62, 29.05], [-1.81, 2.53, 29.33], [-1.18, 5.02, 29.15], [-0.16, 0.68, 29.24], [-12.14, 16.82, 26.88], [-0.02, 5.82, 27.05], [-2.92, 2.76, 27.12], [1.83, 3.86, 26.99], [-1.71, 8.07, 43.78], [-5.25, 8.74, 43.78], [-4.82, 11.07, 44.4], [-3.77, 6.9, 44.39], [-3.79, 5.74, 42.18], [-7.74, 5.8, 42.17], [-6.95, 8.19, 42.04], [-5.77, 4.18, 42.05], [-1.76, 8.56, 39.89], [-5.72, 8.61, 39.89], [-4.95, 11.01, 39.97], [-3.75, 7.03, 39.97], [-3.76, 5.77, 37.78], [-7.77, 5.75, 37.78], [-6.99, 8.14, 37.78], [-5.74, 4.23, 37.78], [-1.76, 8.61, 35.62], [-5.77, 8.59, 35.62], [-4.99, 10.98, 35.62], [-3.74, 7.08, 35.62], [-3.76, 5.77, 33.46], [-7.77, 5.75, 33.46], [-6.99, 8.14, 33.46], [-5.74, 4.23, 33.46], [-1.68, 8.64, 31.3], [-5.88, 8.38, 31.26], [-5.14, 10.77, 31.35], [-3.69, 7.13, 31.32], [-3.56, 5.74, 29.26], [-4.16, 10.88, 29.03], [-7.55, 7.67, 29.52], [-5.75, 4.4, 29.24], [-5.37, 3.92, 26.8], [-6.55, 7.64, 27.33], [-5.58, 10.08, 26.87], [-4.36, 6.43, 26.8], [-7.05, 11.87, 43.78], [-10.58, 12.53, 43.78], [-10.16, 14.87, 44.4], [-9.11, 10.69, 44.39], [-9.12, 9.53, 42.18], [-13.08, 9.59, 42.17], [-12.29, 11.98, 42.04], [-11.1, 7.97, 42.05], [-7.09, 12.35, 39.89], [-11.05, 12.4, 39.89], [-10.28, 14.8, 39.97], [-9.08, 10.82, 39.97], [-9.09, 9.56, 37.78], [-13.11, 9.54, 37.78], [-12.32, 11.93, 37.78], [-11.08, 8.02, 37.78], [-7.09, 12.4, 35.62], [-11.11, 12.38, 35.62], [-10.32, 14.78, 35.62], [-9.08, 10.87, 35.62], [-9.09, 9.56, 33.46], [-13.11, 9.54, 33.46], [-12.32, 11.93, 33.46], [-11.08, 8.02, 33.46], [-7.21, 12.23, 31.41], [-11.06, 12.34, 31.35], [-10.35, 14.74, 31.32], [-9.21, 10.66, 31.21], [-9.55, 9.15, 29.19], [-13.14, 9.44, 29.19], [-12.3, 11.9, 29.21], [-7.48, 13.21, 29.08], [-7.58, 11.69, 26.98], [-11.85, 11.45, 26.78], [-9.95, 15.5, 26.78], [-9.67, 10.1, 26.81]], "relaxed_positions_A": [[-12.0, 10.95, 7.39], [-10.0, 15.31, 6.8], [-10.0, 14.2, 8.89], [-12.0, 12.9, 8.94], [-12.0, 11.36, 10.98], [-10.0, 15.48, 10.94], [-10.0, 14.22, 12.95], [-12.0, 12.93, 12.95], [-12.0, 11.38, 14.95], [-10.0, 15.51, 14.95], [-10.0, 14.22, 16.95], [-12.0, 12.93, 16.95], [-12.0, 11.38, 18.95], [-10.0, 15.51, 18.95], [-9.98, 14.24, 20.94], [-11.97, 12.93, 20.93], [-11.98, 11.44, 22.96], [-9.98, 15.56, 22.93], [-9.94, 14.25, 24.9], [-11.99, 13.04, 24.93], [-4.01, 10.95, 7.39], [-6.0, 9.63, 6.8], [-6.0, 8.51, 8.89], [-8.0, 7.22, 8.94], [-4.0, 11.36, 10.98], [-6.0, 9.79, 10.94], [-6.0, 8.53, 12.95], [-8.0, 7.24, 12.95], [-4.0, 11.38, 14.95], [-6.0, 9.83, 14.95], [-6.0, 8.53, 16.95], [-8.0, 7.24, 16.95], [-4.0, 11.38, 18.95], [-6.0, 9.83, 18.95], [-5.96, 8.58, 20.96], [-7.95, 7.29, 20.98], [-7.86, 5.88, 23.09], [-5.91, 10.08, 22.85], [-5.91, 8.85, 24.8], [-7.82, 7.47, 25.11], [-8.01, 10.95, 7.39], [-10.0, 9.63, 6.8], [-10.0, 8.51, 8.89], [-8.0, 12.9, 8.94], [-8.0, 11.36, 10.98], [-10.0, 9.79, 10.94], [-10.0, 8.53, 12.95], [-8.0, 12.93, 12.95], [-8.0, 11.38, 14.95], [-10.0, 9.83, 14.95], [-10.0, 8.53, 16.95], [-8.0, 12.93, 16.95], [-8.0, 11.38, 18.95], [-10.0, 9.83, 18.95], [-9.95, 8.6, 20.98], [-7.96, 13.0, 20.92], [-7.94, 11.57, 22.99], [-9.91, 9.97, 22.95], [-9.82, 8.72, 24.96], [-7.84, 13.14, 24.98], [-4.01, 5.27, 7.39], [-2.0, 9.63, 6.8], [-2.0, 8.51, 8.89], [-4.0, 7.22, 8.94], [-4.0, 5.67, 10.98], [-2.0, 9.79, 10.94], [-2.0, 8.53, 12.95], [-4.0, 7.24, 12.95], [-4.0, 5.69, 14.95], [-2.0, 9.83, 14.95], [-2.0, 8.53, 16.95], [-4.0, 7.24, 16.95], [-4.0, 5.69, 18.95], [-2.0, 9.83, 18.95], [-2.04, 8.49, 20.9], [-4.02, 7.19, 21.01], [-4.04, 5.56, 22.98], [-2.08, 9.79, 22.86], [-1.98, 8.4, 24.77], [-4.08, 7.3, 24.87], [-12.0, 16.64, 7.39], [1.99, 3.94, 6.8], [-14.0, 14.2, 8.89], [-0.0, 1.53, 8.94], [-12.0, 17.05, 10.98], [2.0, 4.11, 10.94], [2.0, 2.84, 12.95], [0.0, 1.55, 12.95], [0.0, 0.0, 14.95], [2.0, 4.14, 14.95], [2.0, 2.84, 16.95], [0.0, 1.55, 16.95], [0.0, 0.0, 18.95], [2.0, 4.14, 18.95], [-14.0, 14.17, 20.93], [-0.03, 1.52, 20.96], [3.95, 5.65, 22.96], [1.99, 4.03, 22.95], [1.89, 2.75, 24.97], [-0.09, 1.42, 25.03], [-0.01, 5.27, 7.39], [-2.0, 3.94, 6.8], [-2.0, 2.82, 8.89], [-0.0, 7.22, 8.94], [0.0, 5.67, 10.98], [-2.0, 4.11, 10.94], [-2.0, 2.84, 12.95], [0.0, 7.24, 12.95], [0.0, 5.69, 14.95], [-2.0, 4.14, 14.95], [-2.0, 2.84, 16.95], [0.0, 7.24, 16.95], [0.0, 5.69, 18.95], [-2.0, 4.14, 18.95], [-2.08, 2.76, 20.94], [-0.07, 7.15, 20.96], [-0.12, 5.38, 22.78], [-2.14, 3.89, 23.04], [-2.24, 2.41, 24.98], [-0.22, 6.81, 24.76], [-12.36, 15.65, 43.8], [0.11, 4.95, 43.8], [0.53, 7.28, 44.41], [1.58, 3.1, 44.41], [-14.43, 13.32, 42.2], [-2.39, 2.0, 42.19], [-1.6, 4.39, 42.06], [-0.42, 0.39, 42.06], [-12.4, 16.14, 39.91], [-0.36, 4.82, 39.91], [0.4, 7.21, 39.99], [1.6, 3.23, 39.99], [-14.41, 13.35, 37.8], [-2.42, 1.95, 37.8], [-1.64, 4.34, 37.8], [-0.39, 0.43, 37.8], [-12.41, 16.19, 35.64], [-0.42, 4.79, 35.64], [0.36, 7.19, 35.64], [1.61, 3.28, 35.64], [-14.41, 13.35, 33.48], [-2.42, 1.95, 33.48], [-1.64, 4.34, 33.48], [-0.39, 0.43, 33.48], [-12.35, 16.27, 31.28], [-0.2, 5.09, 31.51], [0.58, 7.5, 31.22], [1.65, 3.37, 31.34], [-14.16, 13.62, 29.04], [-1.81, 2.53, 29.34], [-1.17, 5.02, 29.17], [-0.16, 0.68, 29.26], [-12.15, 16.82, 26.88], [-0.01, 5.84, 27.04], [-2.91, 2.79, 27.14], [1.82, 3.87, 27.0], [-1.7, 8.07, 43.8], [-5.23, 8.74, 43.8], [-4.8, 11.07, 44.41], [-3.75, 6.89, 44.41], [-3.77, 5.73, 42.2], [-7.72, 5.79, 42.19], [-6.93, 8.18, 42.06], [-5.75, 4.18, 42.06], [-1.74, 8.56, 39.91], [-5.7, 8.61, 39.91], [-4.93, 11.0, 39.99], [-3.73, 7.02, 39.99], [-3.74, 5.76, 37.8], [-7.75, 5.74, 37.8], [-6.97, 8.14, 37.8], [-5.72, 4.23, 37.8], [-1.74, 8.61, 35.64], [-5.75, 8.59, 35.64], [-4.97, 10.98, 35.64], [-3.72, 7.07, 35.64], [-3.74, 5.76, 33.48], [-7.75, 5.74, 33.48], [-6.97, 8.14, 33.48], [-5.72, 4.23, 33.48], [-1.66, 8.64, 31.3], [-5.85, 8.37, 31.25], [-5.13, 10.76, 31.37], [-3.67, 7.13, 31.35], [-3.54, 5.77, 29.24], [-4.19, 10.87, 29.0], [-7.56, 7.66, 29.56], [-5.75, 4.46, 29.32], [-5.39, 3.9, 26.88], [-6.58, 7.6, 27.34], [-5.6, 10.05, 26.89], [-4.36, 6.43, 26.81], [-7.03, 11.86, 43.8], [-10.56, 12.53, 43.8], [-10.14, 14.86, 44.41], [-9.09, 10.69, 44.41], [-9.1, 9.52, 42.2], [-13.06, 9.58, 42.19], [-12.27, 11.98, 42.06], [-11.08, 7.97, 42.06], [-7.07, 12.35, 39.91], [-11.03, 12.4, 39.91], [-10.26, 14.8, 39.99], [-9.06, 10.81, 39.99], [-9.07, 9.55, 37.8], [-13.09, 9.53, 37.8], [-12.31, 11.93, 37.8], [-11.06, 8.02, 37.8], [-7.07, 12.4, 35.64], [-11.09, 12.38, 35.64], [-10.31, 14.77, 35.64], [-9.06, 10.86, 35.64], [-9.07, 9.55, 33.48], [-13.09, 9.53, 33.48], [-12.31, 11.93, 33.48], [-11.06, 8.02, 33.48], [-7.19, 12.22, 31.41], [-11.05, 12.35, 31.34], [-10.34, 14.75, 31.35], [-9.2, 10.65, 31.23], [-9.54, 9.17, 29.18], [-13.15, 9.43, 29.19], [-12.31, 11.9, 29.23], [-7.47, 13.21, 29.1], [-7.58, 11.69, 26.98], [-11.85, 11.45, 26.78], [-9.95, 15.51, 26.8], [-9.68, 10.11, 26.82]], "largest_force_eV_per_A": 0.053}, "notes_on_the_results": {"warnings": ["The joined cell has rearranged, moving an atom of S in CdS by 1.5 Å, and another search could end elsewhere."]}, "run_times": ["structure search with the learned potential PET-MAD and D3 (228 atoms): 528 s on 16 vCPUs (AMD EPYC).", "r²SCAN+rVV10 potentials and edges of a bulk crystal in our DFT code, 2 runs (4 atoms): 5 s each on 16 vCPUs (AMD EPYC, Intel Xeon).", "HSE06 band edges of a bulk crystal in our DFT code, 2 runs (4 atoms): 7 to 23 s each on 16 vCPUs (AMD EPYC, Intel Xeon).", "r²SCAN+rVV10 relaxation of a slab in our DFT code, 5 runs (108 to 228 atoms): 103 to 562 s each on 16 vCPUs (AMD EPYC, Intel Xeon).", "r²SCAN+rVV10 single point of a slab in our DFT code, 2 runs (228 atoms): 227 to 355 s each on 60 vCPUs (Intel Xeon).", "r²SCAN+rVV10 single point of a slab in our DFT code, 3 runs (108 to 120 atoms): 86 to 163 s each on 16 vCPUs (AMD EPYC)."]}